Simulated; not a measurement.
{"property": "nucleation of a metal on a surface: a small cluster, flat against heaped", "metal": "In", "atoms": 4, "substrate": "α-cristobalite SiO₂(101) with 4.9 F per nm²", "series": ["In clusters on α-cristobalite SiO₂(101) with 4.9 F per nm², by the number of atoms", "Clusters of 4 atoms on α-cristobalite SiO₂(101) with 4.9 F per nm², by the metal", "Clusters of 4 In atoms, by the substrate"], "slab": "The slab was cut from the bulk crystal, with two sheets of tetrahedra. Its lowest layers are held at the bulk's places, and their cut bonds are capped with H. Its top was annealed with the learned potential PET-MAD-S 1.6, and r²SCAN+rVV10 then chose among several forms. Its cell has 104 atoms.", "method": "Plane-wave PAW DFT, with a dipole correction, a 2×2 k-mesh and 0.03 eV of Gaussian smearing, from which the energies are extrapolated to none. r²SCAN+rVV10 (cutoff 570 eV) chose the structures. PBEsol (510 eV) and rev-vdW-DF2 (510 eV) relaxed those again wherever they give a value, with no wider search. All are on r²SCAN+rVV10's lattice. HSE06+D3(BJ) (510 eV) gives single points on r²SCAN+rVV10's structures. In the DFT code each final energy had a search for lower electronic states with collinear spins, which doesn't try every magnetic order. There is no spin–orbit, zero-point or thermal term, and no vibrations were calculated. The free atom is in each method's lowest state, which needn't be the real atom's.", "search": "The learned potentials PET-MAD-S v1.6.0 and PET-OMat-S v1.0.0 (with D3) and a third one relaxed 470 random, grown and altered starts, and any that split or came within 4.3 Å of its periodic image was dropped. r²SCAN+rVV10 at 450 eV on a 1×1 k-mesh shifted off Γ began to relax 20 of their low structures, and went on with 6, of which 3 had the full settings. A potential also chose some of the relaxations' steps, but every structure here ends on DFT's own forces (at most 0.06 eV/Å, or 0.08 in the other relaxed methods).", "definitions": "A cluster is heaped if an atom sits on top of others, or stands over 1.2 Å above one and clearly further from the slab, so an upright one counts. Any other is called flat, and can be tilted, puckered or even three-dimensional. Either may be a saddle. One under which a bond of the slab has parted counts apart, as reacted. Reactions, alloying and defects weren't searched for. But for their difference, the energies are of the lower of flat and heaped, and a positive binding is a gain.", "known_errors": "This method missed our own marks against measurements. In r²SCAN+rVV10, dimers' binding on metals had a median error of 47% (0.09 eV; always guessing the measured median gives 34%), too strong in 6 of 14, with the right sign in 10 of 11 changes over 0.1 eV. Lone atoms' binding, nearly all on metals, had a median error of 26% (0.53 eV; always guessing the measured median gives 15%), too strong in 21 of 26, with the right sign in 48 of 62 changes over 0.1 eV. Whether the flat cluster of six is the lower gave the observed wetting in 50 of 59 pairs, and wrongly said 'wets' in 9 and 'does not wet' in 0, while guessing that metals alone are wetted gets 50. No nitride, silica or passivated face was among these. A search of twice the effort from another seed, on 25 random pairs of this sort, ended over 0.1 eV lower for 8 of 129 structures and as much higher for 1 (by at most 1.2 eV, or 11% of that one's binding against free atoms). It found 6 forms that the first hadn't, and missed 3. With a denser mesh (and a metal one layer thicker) or a wider sheet, the binding per atom of 12 clusters of four against free atoms moved by at most 0.09 eV (2%). Heaped less flat moved by at most 0.11 eV (10% of its mean size), but for one case whose new search missed the lowest heap, by 2.0 eV.", "doubts": ["Some of these results are doubtful; see the notes after them."], "energies_eV": {"heaped less flat, for the whole cluster (positive if flat is lower)": {"r²SCAN+rVV10": 0.09, "PBEsol": -0.01, "rev-vdW-DF2": 0.08, "HSE06+D3(BJ)": 0.16}, "binding per atom, against lone adatoms": {"r²SCAN+rVV10": 1.11, "PBEsol": 1.26, "rev-vdW-DF2": 1.06, "HSE06+D3(BJ)": 1.0}, "binding of the last atom, against a lone adatom": {"r²SCAN+rVV10": 1.75, "PBEsol": 2.06, "rev-vdW-DF2": 1.76}, "binding per atom, against free atoms": {"r²SCAN+rVV10": 1.4, "PBEsol": 1.42, "rev-vdW-DF2": 1.33, "HSE06+D3(BJ)": 1.41}, "binding against two clusters, of 2 and 2 atoms": {"r²SCAN+rVV10": 2.04, "PBEsol": 2.43, "rev-vdW-DF2": 2.0, "HSE06+D3(BJ)": 1.8}}, "agreement_on_the_sign": {"heaped less flat, for the whole cluster (positive if flat is lower)": "too close to tell, as a value is within 0.05 eV of zero", "binding per atom, against lone adatoms": "all 4 methods agree"}, "structures_in_r²SCAN+rVV10": {"surface_cell_ang": [[12.86, 0.0], [-2.05, 12.69]], "flat": {"shape": "planar", "raised_atoms": 0, "distances_between_neighbours_ang": [2.9, 2.92, 2.92, 2.96], "each_atom's_nearest_in_the_slab_ang": ["O 3.55", "F 3.56", "F 3.38", "F 3.20"], "heights_over_the_clean_slab's_highest_atom_but_H_ang": [1.98, 1.79, 2.49, 2.32], "largest_move_of_a_slab_atom_but_H_ang": 0.15, "bader_charge_e": 0.16, "atoms'_Hirshfeld_moments_muB": [0.5, 0.5, 0.4, 0.4], "moment_of_the_cell_muB": 2.0, "highest_filled_and_lowest_empty_level_on_the_mesh_from_the_vacuum_eV": [-4.13, -3.58], "binding_within_the_cluster_lifted_off_and_frozen_eV": 5.14, "binding_of_that_frozen_cluster_to_the_slab_eV": 0.44, "distance_to_its_periodic_image_ang": 8.8, "atoms_from_its_middle_ang": ["In 0.56 -1.97 -0.16", "In -1.95 -0.54 -0.35", "In 1.98 0.52 0.34", "In -0.59 1.99 0.17"], "nearest_slab_atoms_ang": ["F 0.69 1.31 -2.68", "O 0.33 -3.03 -3.55", "F -4.90 -1.40 -2.15", "F 4.22 1.77 -2.15", "O -3.40 0.14 -3.55"]}, "heaped": {"shape": "planar", "raised_atoms": 1, "distances_between_neighbours_ang": [2.9, 2.9, 2.92, 2.93], "each_atom's_nearest_in_the_slab_ang": ["F 3.18", "F 4.40", "F 3.14", "F 3.40"], "heights_over_the_clean_slab's_highest_atom_but_H_ang": [2.54, 3.68, 2.9, 1.69], "largest_move_of_a_slab_atom_but_H_ang": 0.07, "bader_charge_e": 0.12, "atoms'_Hirshfeld_moments_muB": [0.5, 0.5, 0.4, 0.5], "moment_of_the_cell_muB": 2.0, "highest_filled_and_lowest_empty_level_on_the_mesh_from_the_vacuum_eV": [-4.14, -3.6], "binding_within_the_cluster_lifted_off_and_frozen_eV": 5.14, "binding_of_that_frozen_cluster_to_the_slab_eV": 0.36, "distance_to_its_periodic_image_ang": 9.6, "atoms_from_its_middle_ang": ["In 1.76 -1.11 -0.16", "In -0.87 -1.55 0.98", "In -1.75 1.14 0.20", "In 0.86 1.53 -1.01"], "nearest_slab_atoms_ang": ["F -2.47 0.22 -2.72", "F 1.28 -2.95 -2.71", "F 3.11 2.87 -3.17", "O -0.94 1.76 -4.10"]}}, "states_in_HSE06+D3(BJ)": {"flat": {"moment_of_the_cell_muB": 2.0, "highest_filled_and_lowest_empty_level_on_the_mesh_from_the_vacuum_eV": [-4.18, -3.36]}, "heaped": {"moment_of_the_cell_muB": 2.0, "highest_filled_and_lowest_empty_level_on_the_mesh_from_the_vacuum_eV": [-4.19, -3.39]}, "clean slab": {"band_edges_from_the_vacuum_on_a_2x2_mesh_through_Gamma_eV": [-10.29, -2.06]}, "D3's_part_of_heaped_less_flat_which_can_jump_with_coordination_eV": 0.18}, "lone_adatom": {"binding_against_the_free_atom_eV": {"r²SCAN+rVV10": 0.29, "PBEsol": 0.17, "rev-vdW-DF2": 0.27, "HSE06+D3(BJ)": 0.41}, "in_r²SCAN+rVV10": {"each_atom's_nearest_in_the_slab_ang": ["O 3.19, F 3.39, F 3.42"], "heights_over_the_clean_slab's_highest_atom_but_H_ang": [1.31], "largest_move_of_a_slab_atom_but_H_ang": 0.06, "bader_charge_e": 0.1, "atoms'_Hirshfeld_moments_muB": [0.8], "moment_of_the_cell_muB": 1.0, "highest_filled_and_lowest_empty_level_on_the_mesh_from_the_vacuum_eV": [-3.29, -2.6]}}, "free_atom's_unpaired_electrons": {"r²SCAN+rVV10": 1.0, "PBEsol": 1.0, "rev-vdW-DF2": 1.0, "HSE06+D3(BJ)": 1.0}, "clean_slab_in_r²SCAN+rVV10": {"band_edges_from_the_vacuum_on_a_2x2_mesh_through_Gamma_eV": [-9.39, -2.32]}, "other_runs": "Those of the lone adatom, the clean slab and the other references are in this pair's record of two atoms, and each smaller cluster's in its own.", "notes_on_the_results": {"doubts": ["With 3 In a reacted structure lies lower in r²SCAN+rVV10, so the intact ones that the energies use are only metastable."]}, "run_times": ["relaxations with a learned potential, and not DFT, 5 runs (108 atoms): 1 to 10 s each on one shared H100.", "search for a cluster's structures on the learned potential PET-MAD-S v1.6.0 (108 atoms): 867 s on 8 vCPUs (AMD EPYC).", "search for a cluster's structures on the learned potential PET-OMat-S v1.0.0 (108 atoms): 492 s on 8 vCPUs (Intel Xeon).", "r²SCAN+rVV10 points of a first look at a cluster, in the DFT code, 10 runs (108 atoms): 88 to 444 s each on 8 vCPUs (AMD EPYC, AMD EPYC 9755, Intel Xeon).", "r²SCAN+rVV10 points of a first look at a cluster (first steps chosen on PET-MAD-S v1.6.0, corrected to them), in the DFT code, 4 runs (108 atoms): 183 to 341 s each on 8 vCPUs (AMD EPYC, AMD EPYC 9755, Intel Xeon).", "r²SCAN+rVV10 points of a first look at a cluster (first steps chosen on PET-OMat-S v1.0.0, corrected to them), in the DFT code, 6 runs (108 atoms): 158 to 339 s each on 8 vCPUs (AMD EPYC, AMD EPYC 9755, Intel Xeon).", "r²SCAN+rVV10 points that relax a cluster, in the DFT code, 4 runs (108 atoms): 283 to 457 s each on 8 vCPUs (AMD EPYC 9755, Intel Xeon).", "r²SCAN+rVV10 points that relax a cluster (first steps chosen on PET-MAD-S v1.6.0, corrected to them), in the DFT code, 2 runs (108 atoms): 191 to 1,025 s each on 8 vCPUs (AMD EPYC, Intel Xeon).", "r²SCAN+rVV10 points that relax a cluster, with the search for lower states (first steps chosen on PET-MAD-S v1.6.0, corrected to them), in the DFT code (108 atoms): 450 s on 16 vCPUs (AMD EPYC).", "r²SCAN+rVV10 points that relax a cluster, with the search for lower states, in the DFT code, 2 runs (108 atoms): 437 to 507 s each on 16 vCPUs (AMD EPYC, Intel Xeon 6975P-C).", "PBEsol points that relax a cluster, with the search for lower states (first steps chosen on PET-MAD-S v1.6.0, corrected to them), in the DFT code (108 atoms): 421 s on 16 vCPUs (AMD EPYC 9755).", "rev-vdW-DF2 points that relax a cluster, with the search for lower states (first steps chosen on PET-MAD-S v1.6.0, corrected to them), in the DFT code (108 atoms): 385 s on 16 vCPUs (AMD EPYC).", "HSE06+D3(BJ) single point of a cluster on its slab, with the search for lower states, in the DFT code, 2 runs (108 atoms): 3,535 to 3,679 s each on 32 vCPUs (AMD EPYC 9755, Intel Xeon).", "r²SCAN+rVV10 single points of a cluster lifted off its slab, with the search for lower states, in the DFT code, 2 runs (4 atoms): 254 to 379 s each on 8 vCPUs (AMD EPYC 9755).", "PBEsol points that relax a cluster, with the search for lower states, in the DFT code (108 atoms): 310 s on 16 vCPUs (Intel Xeon 6975P-C).", "rev-vdW-DF2 points that relax a cluster, with the search for lower states, in the DFT code (108 atoms): 407 s on 16 vCPUs (AMD EPYC)."]}